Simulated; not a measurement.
{"title": "A molecule breaks one of a surface atom's bonds (the etchant: F₂; the proton's relay: none; the surface: Ge(111), with one Cl on each top Ge atom; the site: 1; the bond: to *Ge (a back bond); the atom's end groups: Cl₃; the atom's bonds to the solid: 1; the earlier steps: 2 × Cl₂)", "sort": "a molecule breaks one of a surface atom's bonds", "series": [{"series": "A molecule breaks one of a surface atom's bonds (the proton's relay: none; the surface: Ge(111), with one Cl on each top Ge atom; the site: 1; the bond: to *Ge (a back bond); the atom's end groups: Cl₃; the atom's bonds to the solid: 1; the earlier steps: 2 × Cl₂)", "what_changes": "the etchant", "here": "F₂"}, {"series": "A molecule breaks one of a surface atom's bonds (the etchant: F₂; the proton's relay: none; the atom's end groups: Cl₃; the atom's bonds to the solid: 1; the earlier steps: 2 × Cl₂; the kind of bond: one to the solid)", "what_changes": "the surface and its site", "here": "Ge(111), with one Cl on each top Ge atom; site 1; (*Ge)GeCl₃; bond to *Ge (a back bond)"}, {"series": "A molecule breaks one of a surface atom's bonds (the etchant: F₂; the proton's relay: none; the surface: Ge(111), with one Cl on each top Ge atom; the site: 1; the atom's end groups at first: Cl; the kind of bond: one to the solid; the earlier steps' gas: Cl₂)", "what_changes": "the number of earlier steps on that atom", "here": "2, (*Ge)GeCl₃, bond to *Ge (a back bond)"}], "method": "The structures were to be converged with r²SCAN+rVV10 on a slab, in VASP 6.6.1, after any search for them with a learned potential.", "no_result": "The step wasn't searched, since the product of the earlier step (*Ge)₃GeCl + Cl₂(g) → (*Ge)₂GeCl₂ + *GeCl rearranged as it relaxed. ", "run_times": ["search for the lowest product with the learned potential PET-MAD and D3(BJ), 2 runs (74 atoms): 146 to 194 s each on 16 vCPUs (Intel Xeon).", "r²SCAN+rVV10 relaxation in VASP, with the learned potential PET-MAD choosing the steps, 3 runs (72 to 74 atoms): 608 to 1,222 s each on 16 vCPUs (AMD EPYC, Intel Xeon).", "r²SCAN+rVV10 single point in VASP, after a rough start in RPBE, 3 runs (72 to 74 atoms): 305 to 633 s each on 32 vCPUs (AMD EPYC).", "r²SCAN+rVV10 relaxation of a molecule in VASP, with the learned potential PET-MAD choosing the steps (2 atoms): 92 s on 8 vCPUs (AMD EPYC).", "r²SCAN+rVV10 single point of a molecule in VASP, after a rough start in RPBE (2 atoms): 130 s on 8 vCPUs (AMD EPYC)."]}